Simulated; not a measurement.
{"formula": "BaSc4Al5", "space_group": "P4/mmm", "property": "Bader charges", "method": {"name": "r²SCAN, with Bader's analysis of the density", "program": "our DFT code", "known_error": "In our tests on over 100 crystals, our DFT code's and VASP's mean charges of an element differed by 0.01 e in the median, and by about 0.3 e at most, in perchlorates, where our DFT code's match a calculation with all the electrons."}, "notes": ["Sites are numbered by element in the order of the structure's list, and are given only where an element's atoms differ by 0.05 e or more.", "A Bader charge is not an oxidation state: in a salt it's usually smaller, and in an alloy it also counts how the atoms share the space.", "Our own script averages the atoms' charges, and gives any maximum of the density on a bond between two like atoms of a non-metal or metalloid to those atoms.", "Electrons between the atoms, as in an electride, count as an atom's unless the density has a maximum there."], "caution": "The crystal's structure or ground state is in some doubt; see the notes after the results.", "values": {"mean_charges_e": {"Ba": 0.89, "Sc": 1.29, "Al": -1.21}, "charges_of_unlike_sites_e": {"Al1": -1.3, "Al2": -1.18, "Al3": -1.2}, "mean_basin_volumes_Å3": {"Ba": 27.7, "Sc": 12.9, "Al": 27.6}}, "structure": {"cell": {"a": 3.494, "c": 17.779}, "sites": [["Ba", "1a", 0, 0, 0], ["Sc", "2g", 0, 0, 0.2276], ["Sc", "2g", 0, 0, 0.4095], ["Al", "1d", 0.5, 0.5, 0.5], ["Al", "2h", 0.5, 0.5, 0.1424], ["Al", "2h", 0.5, 0.5, 0.3185]], "relaxed_in": "r²SCAN", "starting_structure": "a guess, made by putting other elements into a known structure and scaling its cell"}, "ground_state": {"method": "r²SCAN", "program": "our DFT code", "energy_above_hull_meV_per_atom": 82, "magnetic_order": "none"}, "notes_on_the_results": {"notes": ["The remaining notes are on the crystal's structure and ground state.", "The crystal's relaxation moved far from the starting structure."]}, "run_times": {"this_property": ["Our DFT code, r²SCAN single point with Bader charges (10 atoms, 392 k-points): 19 s on 4 vCPUs (AMD EPYC)."]}}